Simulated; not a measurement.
{"series": "I in elemental metals, between the sites", "what_changes": "the host", "about": "These values are gathered from the members' own records, and the series may have further members that aren't given here. A pair of members is compared in the methods that have both. The methods disagree on it if two put it in opposite orders, each by more than any stated margin, and it's otherwise too close to tell if one is within that margin. Signs are counted likewise. A percentage is null where the mean size is within the margin. Agreement between methods doesn't show that they're right.", "quantities": [{"quantity": "the static solution energy from the guest's element, in eV", "methods_and_checks": [{"for": ["Al", "Cu", "Mo", "Ru", "Rh", "Pd", "Ta", "β-Ta", "W", "β-W", "Ir", "Pt"], "about": "The guest's element is taken as I₂ gas, which is not its standard state. Calculated in VASP, in an ideal crystal, at r²SCAN's structures, which began from learned potentials' searches. The other methods are single points. We found no sound measurement for this sort of guest and host, so these values are unchecked."}, {"for": ["fcc Co", "Ni"], "about": "The guest's element is taken as I₂ gas, which is not its standard state. Calculated in VASP, in an ideal crystal, at RPBE's structures, which began from learned potentials' searches. The other methods are single points. We found no sound measurement for this sort of guest and host, so these values are unchecked."}], "members": [{"member": "Al", "note": "In its lowest form the guest has taken a host atom's site, and pushed that atom out. Its own record lists a doubt.", "r²SCAN": 6.55, "r²SCAN+rVV10": 6.32, "PBEsol": 5.21, "RPBE": 5.83}, {"member": "fcc Co", "note": "In its lowest form the guest has taken a host atom's site, and pushed that atom out. Its own record lists a doubt.", "RPBE": 6.64, "r²SCAN": 8.11, "PBEsol": 6.18}, {"member": "Ni", "note": "In its lowest form the guest has taken a host atom's site, and pushed that atom out. In the lowest interstitial at least one of the host's atoms has left its own site, which may take a high barrier. The values assume that such an atom stays near, though it may go off altogether and leave the guest with a vacancy. By the quicker settings, the guest in the undisturbed crystal lies about 0.8 eV higher, and would have a higher solution energy, a stronger binding to vacancies and perhaps a lower barrier, by up to that much. Its own record lists a doubt.", "RPBE": 6.78, "r²SCAN": 7.75, "PBEsol": 6.58}, {"member": "Cu", "note": "In its lowest form the guest has taken a host atom's site, and pushed that atom out. Its own record lists a doubt.", "r²SCAN": 6.29, "r²SCAN+rVV10": 6.34, "PBEsol": 5.89, "RPBE": 5.66}, {"member": "Mo", "note": "Its own record lists a doubt.", "r²SCAN": 11.01, "r²SCAN+rVV10": 10.92, "PBEsol": 10.29, "RPBE": 10.65}, {"member": "Ru", "note": "In its lowest form the guest has taken a host atom's site, and pushed that atom out. Its own record lists a doubt.", "r²SCAN": 11.88, "r²SCAN+rVV10": 11.88, "PBEsol": 11.74, "RPBE": 11.44}, {"member": "Rh", "note": "Its own record lists a doubt.", "r²SCAN": 8.39, "r²SCAN+rVV10": 8.45, "PBEsol": 8.57, "RPBE": 7.95}, {"member": "Pd", "note": "Its own record lists a doubt.", "r²SCAN": 4.17, "r²SCAN+rVV10": 4.13, "PBEsol": 4.48, "RPBE": 4.13}, {"member": "Ta", "note": "Its own record lists a doubt.", "r²SCAN": 6.31, "r²SCAN+rVV10": 6.1, "PBEsol": 6.3, "RPBE": 6.64}, {"member": "β-Ta", "r²SCAN": 4.9, "r²SCAN+rVV10": 4.69, "PBEsol": 4.39, "RPBE": 5.2}, {"member": "W", "note": "Its own record lists a doubt.", "r²SCAN": 14.73, "r²SCAN+rVV10": 14.67, "PBEsol": 13.75, "RPBE": 14.11}, {"member": "β-W", "note": "Its own record lists a doubt.", "r²SCAN": 12.09, "r²SCAN+rVV10": 11.94, "PBEsol": 11.12, "RPBE": 11.7}, {"member": "Ir", "note": "Its own record lists a doubt.", "r²SCAN": 12.73, "r²SCAN+rVV10": 12.72, "PBEsol": 12.63, "RPBE": 12.2}, {"member": "Pt", "note": "Its own record lists a doubt.", "r²SCAN": 7.44, "r²SCAN+rVV10": 7.47, "PBEsol": 7.62, "RPBE": 7.11}], "agreement": {"margin": 0.03, "all methods": {"on_each_member's_sign": {"agree": 14, "disagree": 0}, "on_each_pair's_order": {"agree": 82, "disagree": 9}}, "PBEsol against r²SCAN": {"on_each_member's_sign": {"agree": 14, "disagree": 0}, "on_each_pair's_order": {"agree": 82, "disagree": 8, "too_close_to_tell": 1}, "mean_difference": -0.543, "mean_absolute_difference_as_percent_of_the_mean_size": 7.3, "mean_absolute_difference_in_changes_between_members_as_percent_of_their_mean_size": 20.9}, "RPBE against r²SCAN": {"on_each_member's_sign": {"agree": 14, "disagree": 0}, "on_each_pair's_order": {"agree": 85, "disagree": 4, "too_close_to_tell": 2}, "mean_difference": -0.451, "mean_absolute_difference_as_percent_of_the_mean_size": 6.2, "mean_absolute_difference_in_changes_between_members_as_percent_of_their_mean_size": 13.9}, "r²SCAN+rVV10 against r²SCAN": {"on_each_member's_sign": {"agree": 12, "disagree": 0}, "on_each_pair's_order": {"agree": 64, "disagree": 0, "too_close_to_tell": 2}, "mean_difference": -0.0717, "mean_absolute_difference_as_percent_of_the_mean_size": 1.1, "mean_absolute_difference_in_changes_between_members_as_percent_of_their_mean_size": 3.1}}}, {"quantity": "the static migration barrier in the easiest direction, in eV", "methods_and_checks": [{"for": ["Al", "Cu", "Mo", "Ru", "Rh", "Pd", "Ta", "β-Ta", "W", "β-W", "Ir", "Pt"], "about": "Calculated in VASP, in an ideal crystal, at r²SCAN's structures, which began from learned potentials' searches. The other methods are single points. We found no sound measurement for this sort of guest and host, so these values are unchecked."}, {"for": ["fcc Co", "Ni"], "about": "Calculated in VASP, in an ideal crystal, at RPBE's structures, which began from learned potentials' searches. The other methods are single points. We found no sound measurement for this sort of guest and host, so these values are unchecked."}], "members": [{"member": "Al", "note": "In its lowest form the guest has taken a host atom's site, and pushed that atom out. With vacancies in equilibrium, r²SCAN has only about 10^-23 of the guests as interstitials at 400 °C. Its own record lists a doubt.", "r²SCAN": 0.96, "r²SCAN+rVV10": 0.97, "PBEsol": 0.89, "RPBE": 0.85}, {"member": "fcc Co", "note": "In its lowest form the guest has taken a host atom's site, and pushed that atom out. With vacancies in equilibrium, RPBE has only about 10^-24 of the guests as interstitials at 400 °C. Its own record lists a doubt.", "RPBE": 0.91, "r²SCAN": 0.95, "PBEsol": 1.13}, {"member": "Ni", "note": "In its lowest form the guest has taken a host atom's site, and pushed that atom out. In the lowest interstitial at least one of the host's atoms has left its own site, which may take a high barrier. The values assume that such an atom stays near, though it may go off altogether and leave the guest with a vacancy. By the quicker settings, the guest in the undisturbed crystal lies about 0.8 eV higher, and would have a higher solution energy, a stronger binding to vacancies and perhaps a lower barrier, by up to that much. With vacancies in equilibrium, RPBE has only about 10^-29 of the guests as interstitials at 400 °C. Its own record lists a doubt.", "r²SCAN": 0.92, "PBEsol": 0.92}, {"member": "Cu", "note": "In its lowest form the guest has taken a host atom's site, and pushed that atom out. With vacancies in equilibrium, r²SCAN has only about 10^-24 of the guests as interstitials at 400 °C. Its own record lists a doubt.", "r²SCAN": 0.97, "r²SCAN+rVV10": 1.03, "PBEsol": 1.05, "RPBE": 0.84}, {"member": "Mo", "note": "With vacancies in equilibrium, r²SCAN has only about 10^-55 of the guests as interstitials at 400 °C. Its own record lists a doubt.", "r²SCAN": 0.55, "r²SCAN+rVV10": 0.56, "PBEsol": 0.58, "RPBE": 0.53}, {"member": "Ru", "note": "In its lowest form the guest has taken a host atom's site, and pushed that atom out. With vacancies in equilibrium, r²SCAN has only about 10^-60 of the guests as interstitials at 400 °C. Its own record lists a doubt.", "r²SCAN+rVV10": 0.7, "PBEsol": 0.72, "RPBE": 0.66}, {"member": "Rh", "note": "With vacancies in equilibrium, r²SCAN has only about 10^-44 of the guests as interstitials at 400 °C. Its own record lists a doubt.", "r²SCAN": 0.85, "r²SCAN+rVV10": 0.86, "PBEsol": 0.83, "RPBE": 0.79}, {"member": "Pd", "note": "With vacancies in equilibrium, r²SCAN has only about 10^-27 of the guests as interstitials at 400 °C. Its own record lists a doubt.", "r²SCAN": 0.54, "r²SCAN+rVV10": 0.55, "PBEsol": 0.59, "RPBE": 0.51}, {"member": "Ta", "note": "With vacancies in equilibrium, r²SCAN has only about 10^-32 of the guests as interstitials at 400 °C. Its own record lists a doubt.", "r²SCAN": 0.29, "r²SCAN+rVV10": 0.31, "PBEsol": 0.33, "RPBE": 0.29}, {"member": "β-Ta", "note": "With vacancies in equilibrium, r²SCAN has only about 10^-25 of the guests as interstitials at 400 °C. Its own record lists a doubt.", "r²SCAN": 1.79, "r²SCAN+rVV10": 1.82, "PBEsol": 1.75, "RPBE": 1.57}, {"member": "W", "note": "With vacancies in equilibrium, r²SCAN has only about 10^-70 of the guests as interstitials at 400 °C. Its own record lists a doubt.", "r²SCAN": 0.42, "r²SCAN+rVV10": 0.43, "PBEsol": 0.41, "RPBE": 0.4}, {"member": "β-W", "note": "With vacancies in equilibrium, r²SCAN has only about 10^-52 of the guests as interstitials at 400 °C. Its own record lists a doubt.", "r²SCAN": 0.76, "r²SCAN+rVV10": 0.77, "PBEsol": 0.81, "RPBE": 0.73}, {"member": "Ir", "note": "With vacancies in equilibrium, r²SCAN has only about 10^-60 of the guests as interstitials at 400 °C. Its own record lists a doubt.", "r²SCAN": 1.71, "r²SCAN+rVV10": 1.74, "PBEsol": 1.74, "RPBE": 1.56}, {"member": "Pt", "note": "With vacancies in equilibrium, r²SCAN has only about 10^-37 of the guests as interstitials at 400 °C. Its own record lists a doubt.", "r²SCAN": 0.49, "r²SCAN+rVV10": 0.52, "PBEsol": 0.62, "RPBE": 0.51}]}, {"quantity": "log₁₀ of a lone interstitial's diffusivity in m²/s, in the fastest direction at 400 °C, by transition-state theory with the guest's own vibrations", "methods_and_checks": [{"for": ["Al", "Cu", "Mo", "Ru", "Rh", "Pd", "Ta", "β-Ta", "W", "β-W", "Ir", "Pt"], "about": "Calculated in VASP, in an ideal crystal, at r²SCAN's structures, which began from learned potentials' searches. The other methods are single points. We found no sound measurement for this sort of guest and host, so these values are unchecked."}, {"for": ["fcc Co", "Ni"], "about": "Calculated in VASP, in an ideal crystal, at RPBE's structures, which began from learned potentials' searches. The other methods are single points. We found no sound measurement for this sort of guest and host, so these values are unchecked."}], "members": [{"member": "Al", "note": "In its lowest form the guest has taken a host atom's site, and pushed that atom out. With vacancies in equilibrium, r²SCAN has only about 10^-23 of the guests as interstitials at 400 °C. Its own record lists a doubt.", "r²SCAN": -14.9, "r²SCAN+rVV10": -15.1, "PBEsol": -14.7, "RPBE": -14.4}, {"member": "fcc Co", "note": "In its lowest form the guest has taken a host atom's site, and pushed that atom out. With vacancies in equilibrium, RPBE has only about 10^-24 of the guests as interstitials at 400 °C. Its own record lists a doubt.", "RPBE": -14.7, "r²SCAN": -15.5, "PBEsol": -16.2}, {"member": "Ni", "note": "In its lowest form the guest has taken a host atom's site, and pushed that atom out. In the lowest interstitial at least one of the host's atoms has left its own site, which may take a high barrier. The values assume that such an atom stays near, though it may go off altogether and leave the guest with a vacancy. By the quicker settings, the guest in the undisturbed crystal lies about 0.8 eV higher, and would have a higher solution energy, a stronger binding to vacancies and perhaps a lower barrier, by up to that much. With vacancies in equilibrium, RPBE has only about 10^-29 of the guests as interstitials at 400 °C. Its own record lists a doubt.", "RPBE": -13.0, "r²SCAN": -14.7, "PBEsol": -14.6}, {"member": "Cu", "note": "In its lowest form the guest has taken a host atom's site, and pushed that atom out. With vacancies in equilibrium, r²SCAN has only about 10^-24 of the guests as interstitials at 400 °C. Its own record lists a doubt.", "r²SCAN": -14.6, "r²SCAN+rVV10": -15.1, "PBEsol": -15.2, "RPBE": -13.6}, {"member": "Mo", "note": "With vacancies in equilibrium, r²SCAN has only about 10^-55 of the guests as interstitials at 400 °C. Its own record lists a doubt.", "r²SCAN": -12.1, "r²SCAN+rVV10": -12.1, "PBEsol": -12.3, "RPBE": -11.9}, {"member": "Ru", "note": "In its lowest form the guest has taken a host atom's site, and pushed that atom out. With vacancies in equilibrium, r²SCAN has only about 10^-60 of the guests as interstitials at 400 °C. Its own record lists a doubt.", "r²SCAN+rVV10": -12.7, "PBEsol": -12.8, "RPBE": -12.3}, {"member": "Rh", "note": "With vacancies in equilibrium, r²SCAN has only about 10^-44 of the guests as interstitials at 400 °C. Its own record lists a doubt.", "r²SCAN": -12.7, "PBEsol": -12.1, "RPBE": -12.0}, {"member": "Pd", "note": "With vacancies in equilibrium, r²SCAN has only about 10^-27 of the guests as interstitials at 400 °C. Its own record lists a doubt.", "r²SCAN+rVV10": -10.1, "PBEsol": -10.5, "RPBE": -9.8}, {"member": "Ta", "note": "With vacancies in equilibrium, r²SCAN has only about 10^-32 of the guests as interstitials at 400 °C. Its own record lists a doubt.", "r²SCAN": -9.5, "r²SCAN+rVV10": -9.6, "PBEsol": -9.7, "RPBE": -9.4}, {"member": "β-Ta", "note": "With vacancies in equilibrium, r²SCAN has only about 10^-25 of the guests as interstitials at 400 °C. Its own record lists a doubt.", "r²SCAN": -19.4, "r²SCAN+rVV10": -19.6, "PBEsol": -19.1, "RPBE": -17.7}, {"member": "W", "note": "With vacancies in equilibrium, r²SCAN has only about 10^-70 of the guests as interstitials at 400 °C. Its own record lists a doubt.", "r²SCAN": -10.5, "r²SCAN+rVV10": -10.6, "PBEsol": -10.5, "RPBE": -10.4}, {"member": "β-W", "note": "With vacancies in equilibrium, r²SCAN has only about 10^-52 of the guests as interstitials at 400 °C. Its own record lists a doubt.", "r²SCAN": -12.7, "r²SCAN+rVV10": -12.8, "PBEsol": -13.1, "RPBE": -12.5}, {"member": "Ir", "note": "With vacancies in equilibrium, r²SCAN has only about 10^-60 of the guests as interstitials at 400 °C. Its own record lists a doubt.", "r²SCAN": -18.6, "r²SCAN+rVV10": -18.8, "PBEsol": -18.8, "RPBE": -17.5}, {"member": "Pt", "note": "With vacancies in equilibrium, r²SCAN has only about 10^-37 of the guests as interstitials at 400 °C. Its own record lists a doubt.", "r²SCAN": -9.9, "r²SCAN+rVV10": -10.1, "PBEsol": -10.8}]}]}